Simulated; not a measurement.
{"series": "Local modes of Mg_Hf–Si_Hf(-2) across hosts", "what_changes": "the host", "about": "These values are gathered from the members' own records, and the series may have further members that aren't given here. A pair of members is compared in the methods that have both. The methods disagree on it if two put it in opposite orders, each by more than any stated margin, and it's otherwise too close to tell if one is within that margin. Signs are counted likewise. A percentage is null where the mean size is within the margin. Agreement between methods doesn't show that they're right.", "quantities": [{"quantity": "the harmonic wavenumber of the highest local vibrational mode of the defect's light atoms and their neighbours, in cm⁻¹", "methods_and_checks": ["Plane-wave PAW DFT in VASP, by finite displacements, in cells of 64 to 224 sites. Each method relaxes the defect itself, on one fixed lattice. A mode counts as local only outside the host's phonon bands, so a defect with none may still vibrate faster than one whose mode lies in a gap between them. Another method's value is for the mode that is highest in r²SCAN, though it may not be that method's own highest. It's r²SCAN's value times their ratio, which may be from a smaller cell or fewer k-points. A small v is a vacancy. For modes of heavier atoms, r²SCAN passed a check against 45 measured lines in semiconductors, with none in an oxide. It found no mode for one. Its harmonic values of the rest were 2.0% off on average and 9% at worst, and its changes between defects in one host were 8% off, with the right sign in 269 of the 270 that were over 3%. HSE06 was about 2% off, and PBEsol and RPBE 3 to 4% too low."], "members": [{"member": "Hf₀.₅Zr₀.₅O₂ in hafnia's polar orthorhombic form, with Hf and Zr in alternate (001) planes", "note": "In r²SCAN it lies 28% above the host's phonon bands. The light atom with the largest share is Si (43%), which is nearest to O at 1.60 Å and O at 1.64 Å.", "r²SCAN": 1001.0, "HSE06": 1006.0, "PBEsol": 971.0, "RPBE": 989.0}, {"member": "monoclinic HfO₂", "note": "In r²SCAN it lies 11% above the host's phonon bands. The light atom with the largest share is Si (36%), which is nearest to O at 1.64 Å and O at 1.65 Å.", "r²SCAN": 910.0, "HSE06": 923.0, "PBEsol": 880.0, "RPBE": 874.0}, {"member": "polar orthorhombic HfO₂", "note": "In r²SCAN it lies 7% above the host's phonon bands. The light atom with the largest share is Si (18%), which is nearest to O at 1.68 Å and O at 1.69 Å. Its form may be metastable in r²SCAN.", "r²SCAN": 843.0, "HSE06": 854.0, "PBEsol": 813.0, "RPBE": 815.0}], "agreement": {"margin": 10.0, "all methods": {"on_each_member's_sign": {"agree": 3, "disagree": 0}, "on_each_pair's_order": {"agree": 3, "disagree": 0}}, "HSE06 against r²SCAN": {"on_each_member's_sign": {"agree": 3, "disagree": 0}, "on_each_pair's_order": {"agree": 3, "disagree": 0}, "mean_difference": 9.67, "mean_absolute_difference_as_percent_of_the_mean_size": 1.1, "mean_absolute_difference_in_changes_between_members_as_percent_of_their_mean_size": 5.1}, "PBEsol against r²SCAN": {"on_each_member's_sign": {"agree": 3, "disagree": 0}, "on_each_pair's_order": {"agree": 3, "disagree": 0}, "mean_difference": -30.0, "mean_absolute_difference_as_percent_of_the_mean_size": 3.3, "mean_absolute_difference_in_changes_between_members_as_percent_of_their_mean_size": 0.0}, "RPBE against r²SCAN": {"on_each_member's_sign": {"agree": 3, "disagree": 0}, "on_each_pair's_order": {"agree": 3, "disagree": 0}, "mean_difference": -25.3, "mean_absolute_difference_as_percent_of_the_mean_size": 2.8, "mean_absolute_difference_in_changes_between_members_as_percent_of_their_mean_size": 15.2}}}]}